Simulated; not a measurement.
{"formula": "Ra4Au", "space_group": "Pm-3m", "property": "electric field gradients and quadrupole couplings", "method": {"name": "r²SCAN", "program": "dft", "known_error": "In our tests on 74 crystals, 83 quadrupole couplings of various elements lay typically 10% from the measured ones, and within 25% four times in five, though small ones can be far off."}, "notes": ["The gradients are for atoms at rest. Vzz is the tensor's principal value of largest size. A site's number counts its element's sites in the structure's order.", "Spin–orbit coupling is left out, which can move the gradients at and beside Au. In our tests it moved some heavy elements' by next to nothing, and Bi's in Bi₂Se₃ by over half.", "The remaining notes are on the crystal's structure and ground state.", "Nearly all the compounds of Ra from which the hull is built are copies of like elements' compounds, so a missing competing phase is likelier than usual."], "structure": {"cell": {"a": 6.764}, "sites": [["Ra", "1a", 0, 0, 0], ["Ra", "3c", 0, 0.5, 0.5], ["Au", "1b", 0.5, 0.5, 0.5]], "relaxed_in": "r²SCAN", "starting_structure": "a guess, made by putting other elements into another crystal's structure, with its cell estimated from like compounds, by learned potentials and a fit to DFT's volumes"}, "values": {"sites": {"Ra1": {"Vzz_1e21_V_per_m2": 0.0}, "Ra2": {"Vzz_1e21_V_per_m2": -17.1, "asymmetry": 0.0, "Vzz_axis": "along ⟨100⟩ (towards a neighbouring Au)"}, "Au": {"Vzz_1e21_V_per_m2": 0.0}}}, "ground_state": {"method": "r²SCAN", "program": "dft", "energy_above_hull_meV_per_atom": 0, "magnetic_order": "none"}, "notes_on_the_results": {"notes": ["We haven't compared a gradient at Ra2 with measurement, so the known error doesn't cover it."]}, "run_times": {"this_property": ["r²SCAN single point with electric field gradients, 2 runs (5 atoms): 39 s (686 k-points) and 54 s (1,372 k-points) on 4 vCPUs (Intel Xeon)."]}}